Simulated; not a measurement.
{"material": "P6₃/mmc TaS₂(0001) on R-3m Bi₂Te₃(0001)", "family": "metals on semiconductors and insulators", "design": {"substrate": "Bi2Te3", "film": "TaS2", "fit": 1}, "method": "One abrupt interface between two stoichiometric slabs in vacuum, at 0 K, with the film strained to the substrate. Indices are on the axes of each space group's standard setting. Each crystal was relaxed beforehand in r²SCAN+rVV10 in VASP. The learned potential PET-MAD ranked its faces and endings, and with D3 chose the arrangement, and but for magnetic metals and some other magnets set the film's thinning and inner displacements and each slab's far face, which DFT holds as they are. r²SCAN+rVV10 in our DFT code (PAW, 480 eV, dipole correction) relaxed up to 6 Å on each side of the interface, and the same atoms of each slab alone, for up to three pairs of endings. The values are those of the pair with the highest work of separation less the cost of its two cuts, which is the potential's less what the bare slabs gain in DFT. Band edges are those of the unstrained bulk crystals in HSE06, plus any spin–orbit shift, lined up by the atoms' potentials in each slab's middle, and followed to the interface along any field there. The spin–orbit shifts of Bi₂Te₃ are HSE06's own, on that build. They're how far the whole zone's edges move, against the mean potential, when the coupling is turned on.", "check_against_measurements": {"summary": "The barriers were compared with published measurements on 249 pairs, whatever face was measured and with a pair's two barriers related by its measured gap, and were 0.45 eV off for electrons and 0.53 for holes (root mean square), with the largest misses on wide gaps. Their differences between two substrates under one metal beat predicting none, though for electrons only narrowly without the gaps of over 5 eV, but those between two metals on one substrate didn't: they were 0.44 eV off against 0.38, though 70% of those measured at 0.2 eV or more had the right sign. The works were compared with those of 62 pairs, mostly from liquid drops on ceramics or glass and then raised by 28% (the median by which the solid metals' calculated surface energies exceed their liquids' measured surface tensions), and were 0.76 J/m² too high on average, most of all on nitrides, SiC and diamond, and their differences were worse than predicting none (1.04 against 0.54 J/m²). The dipole is unchecked. Where two metals' barriers were calculated to differ by 0.65 eV or more, the measured difference was typically a third of that, so a ranking of metals is the calculation's, and may not hold in real contacts. The 25 electron barriers that were calculated at 0.6 eV or less, with 1.5 eV or more for holes, were 0.5 eV too low on average. About a fifth of the library was added after this comparison: most of its magnets, ordered alloys and semimetals, every crystal of over 24 atoms, and those with Pr, Nd or a noble gas. Eleven electron barriers with those metals, seven of them Cr's, were then 0.77 eV off, or 0.43 without Cr on BN, which was 2.2 eV too low. Three more were stopped unfinished.", "properties": {"electron barrier": {"bar": "missed, with an error in a change of substrate of 0.63 eV, against a bar of 0.40 and 1.31 for predicting no change", "least_change_taken_as_resolved": "0.65 eV"}, "hole barrier": {"bar": "missed, with an error in a change of substrate of 0.80 eV, against a bar of 0.40 and 1.71 for predicting no change", "least_change_taken_as_resolved": "0.8 eV"}}, "failed": {"a barrier's change between two metals on one substrate": "an error of 0.44 eV, against a bar of 0.40 and 0.38 for predicting no change", "work of separation": "an error in a change of 1.04 J/m², against a bar of 0.45 and 0.54 for predicting no change"}}, "known_limit": "Against measurements of liquid metals on crystals with a gap, this method's works of separation did worse than predicting no change. They are those of ideal, clean faces, and can be many times the measured ones, above all on diamond, SiC and nitrides. Our DFT code often warns that a k-mesh, which is shifted off Γ, lacks the crystal's symmetry. For 107 bulk crystals with that warning, the HSE06 gaps were within 0.1 eV of VASP's. Its effect on the slabs is untested.", "warnings": ["Nothing tests how far the two crystals would react in time, or whether this interface could be grown. Other faces, endings or oxygen contents can give very different values."], "caution": "Some of these results are doubtful; see the notes after them.", "substrate": {"formula": "Bi2Te3", "space_group": "R-3m", "lattice_lengths_A": [4.393, 4.393, 31.582], "face": "(0001)", "cells_in_the_ending": 1, "outer_planes_before_relaxing": "Te, Bi at 1.7 Å", "on_the_relaxed_bare_face": "each element's outermost atom lies at a depth of 0.0 Å for Te and 1.7 Å for Bi", "hse06_gap_eV": 0.08, "r2scan_rvv10_gap_without_spin_orbit_coupling_eV": 0.72, "spin_orbit_coupling_included": true, "bare_ionisation_energy_eV": 5.3, "bare_electron_affinity_eV": 5.21}, "film": {"formula": "TaS2", "space_group": "P6_3/mmc", "lattice_lengths_A": [3.322, 3.322, 12.152], "face": "(0001)", "cells_in_the_ending": 1, "outer_planes_before_relaxing": "S, Ta at 1.6 Å", "on_the_relaxed_bare_face": "each element's outermost atom lies at a depth of 0.0 Å for S and 1.6 Å for Ta", "note": "The lattice lengths are the unstrained crystal's, and the bare levels the strained film's.", "bare_work_function_eV": 6.12}, "fit": "7 cells of TaS₂(0001) on 4 of Bi₂Te₃(0001), with [1-540] along [1-210], in 66.9 Å² and 102 atoms; the film is strained by +0.0% and +0.0% in the plane and +0.0% along its normal", "values": {"electron_barrier_eV": 0.16, "hole_barrier_eV": -0.08, "work_of_separation_J_per_m2": 0.29, "shortest_distance_across_A": 3.42, "interface_dipole_eV": 0.75}, "standard_errors": {"electron_barrier_eV": 0.2, "hole_barrier_eV": 0.2, "interface_dipole_eV": 0.2}, "definitions": {"electron_barrier_eV": "The substrate's conduction edge less the Fermi level.", "hole_barrier_eV": "The Fermi level less the substrate's valence edge.", "work_of_separation_J_per_m2": "The energy to part the interface into two relaxed slabs, with the film still strained.", "shortest_distance_across_A": "The shortest distance between an atom of the substrate and one of the film.", "interface_dipole_eV": "How far joining raises the film's levels against the substrate's, from where a common vacuum level puts them.", "standard_errors": "Rough allowances for tied endings, a field in a slab, charge in r²SCAN's bands or a semimetal's gap on the k-mesh. They aren't statistical, and leave out the method's own error."}, "search": ["the learned potential PET-MAD, with D3's dispersion, relaxed 32 placings, and has a work of separation of 0.37 J/m² for this one", "Bi₂Te₃ ends, before relaxing and in one cell of its face, in Te, Bi at 1.7 Å", "TaS₂ ends, before relaxing and in one cell of its face, in S, Ta at 1.6 Å"], "other_endings": [], "bonding": "shortest distance across 3.42 Å (S–Te, the film's atom first); contacts within 1.17 times their covalent radii and 0.7 Å of both atoms' shortest: none", "structure": {"cell_A": [[8.786, 0.0, 0.0], [-4.393, 7.609, 0.0], [0.0, 0.0, 56.0]], "symbols": "Te Bi Te Bi Te Te Bi Te Bi Te Te Bi Te Bi Te Te Bi Te Bi Te Te Bi Te Bi Te Te Bi Te Bi Te Te Bi Te Bi Te Te Bi Te Bi Te Te Bi Te Bi Te Te Bi Te Bi Te Te Bi Te Bi Te Te Bi Te Bi Te S Ta S S Ta S S Ta S S Ta S S Ta S S Ta S S Ta S S Ta S S Ta S S Ta S S Ta S S Ta S S Ta S S Ta S", "substrate_atoms": 60, "positions_from_the_learned_potential_A": [[0.01, 0.0, 7.52], [2.2, 1.27, 9.22], [0.0, 2.54, 11.29], [0.0, 0.0, 13.32], [2.2, 1.27, 15.04], [0.0, 2.54, 18.05], [2.2, 3.8, 19.77], [2.2, 1.27, 21.81], [0.0, 2.54, 23.85], [2.2, 3.8, 25.57], [2.2, 1.27, 28.58], [-0.0, 2.54, 30.3], [0.0, 0.01, 32.32], [2.19, 1.26, 34.41], [0.0, 2.53, 36.1], [-2.19, 3.81, 7.52], [0.01, 5.08, 9.22], [-2.19, 6.34, 11.29], [-2.2, 3.8, 13.32], [-0.0, 5.07, 15.04], [-2.2, 6.34, 18.05], [-0.0, 7.61, 19.77], [-0.0, 5.07, 21.81], [-2.2, 6.34, 23.85], [-0.0, 7.61, 25.57], [0.0, 5.07, 28.58], [-2.2, 6.34, 30.3], [6.58, 3.8, 32.32], [-0.01, 5.06, 34.38], [-2.19, 6.33, 36.1], [4.4, 0.0, 7.52], [6.6, 1.27, 9.22], [4.4, 2.54, 11.29], [4.39, 0.0, 13.32], [6.59, 1.27, 15.04], [4.39, 2.54, 18.05], [6.59, 3.8, 19.77], [6.59, 1.27, 21.81], [4.39, 2.54, 23.85], [6.59, 3.8, 25.57], [6.59, 1.27, 28.58], [4.39, 2.54, 30.3], [-0.01, 7.61, 32.32], [6.59, 1.27, 34.39], [4.39, 2.55, 36.11], [2.2, 3.81, 7.52], [4.4, 5.08, 9.22], [2.2, 6.34, 11.29], [2.2, 3.8, 13.32], [4.39, 5.07, 15.04], [2.2, 6.34, 18.05], [4.39, 7.61, 19.77], [4.39, 5.07, 21.81], [2.2, 6.34, 23.85], [4.39, 7.61, 25.57], [4.39, 5.07, 28.58], [2.2, 6.34, 30.3], [2.2, 3.8, 32.32], [4.39, 5.06, 34.39], [2.18, 6.34, 36.07], [-0.18, 3.49, 48.48], [1.07, 4.94, 46.92], [-0.18, 3.49, 45.38], [-0.81, 5.3, 42.42], [1.08, 4.93, 40.88], [-0.79, 5.3, 39.31], [-2.69, 5.66, 48.48], [-1.44, 7.11, 46.92], [-2.69, 5.66, 45.38], [-3.31, 7.48, 42.42], [-1.44, 7.1, 40.87], [-3.32, 7.48, 39.32], [5.47, 2.4, 48.48], [-2.06, 3.85, 46.92], [5.47, 2.4, 45.38], [4.85, 4.21, 42.42], [-2.06, 3.85, 40.87], [4.85, 4.23, 39.31], [7.98, 0.23, 48.48], [0.45, 1.68, 46.92], [7.98, 0.23, 45.38], [7.36, 2.04, 42.42], [0.45, 1.69, 40.87], [7.34, 2.03, 39.32], [2.96, 4.57, 48.48], [4.21, 6.03, 46.92], [2.96, 4.58, 45.38], [2.34, 6.39, 42.43], [4.23, 6.02, 40.88], [2.34, 6.39, 39.36], [2.33, 1.31, 48.48], [3.58, 2.76, 46.92], [2.33, 1.32, 45.38], [1.71, 3.12, 42.42], [3.6, 2.76, 40.87], [1.72, 3.13, 39.31], [0.45, 6.75, 48.48], [6.09, 0.59, 46.92], [0.45, 6.75, 45.38], [4.21, 0.95, 42.42], [6.1, 0.6, 40.89], [4.22, 0.94, 39.32]], "relaxed_positions_A": [[0.01, 0.0, 7.52], [2.2, 1.27, 9.22], [0.0, 2.54, 11.29], [0.0, 0.0, 13.32], [2.2, 1.27, 15.04], [0.0, 2.54, 18.05], [2.2, 3.8, 19.77], [2.2, 1.27, 21.81], [0.0, 2.54, 23.85], [2.2, 3.8, 25.57], [2.2, 1.27, 28.58], [0.0, 2.54, 30.3], [-0.01, 0.01, 32.33], [2.19, 1.27, 34.4], [-0.01, 2.54, 36.1], [-2.19, 3.81, 7.52], [0.01, 5.08, 9.22], [-2.19, 6.34, 11.29], [-2.2, 3.8, 13.32], [0.0, 5.07, 15.04], [-2.2, 6.34, 18.05], [0.0, 7.61, 19.77], [0.0, 5.07, 21.81], [-2.2, 6.34, 23.85], [0.0, 7.61, 25.57], [0.0, 5.07, 28.58], [-2.2, 6.34, 30.3], [6.58, 3.81, 32.32], [-0.01, 5.07, 34.38], [-2.2, 6.34, 36.1], [4.4, 0.0, 7.52], [6.6, 1.27, 9.22], [4.4, 2.54, 11.29], [4.39, 0.0, 13.32], [6.59, 1.27, 15.04], [4.39, 2.54, 18.05], [6.59, 3.8, 19.77], [6.59, 1.27, 21.81], [4.39, 2.54, 23.85], [6.59, 3.8, 25.57], [6.59, 1.27, 28.58], [4.39, 2.54, 30.3], [-0.01, 7.61, 32.33], [6.58, 1.28, 34.39], [4.38, 2.55, 36.1], [2.2, 3.81, 7.52], [4.4, 5.08, 9.22], [2.2, 6.34, 11.29], [2.2, 3.8, 13.32], [4.39, 5.07, 15.04], [2.2, 6.34, 18.05], [4.39, 7.61, 19.77], [4.39, 5.07, 21.81], [2.2, 6.34, 23.85], [4.39, 7.61, 25.57], [4.39, 5.07, 28.58], [2.2, 6.34, 30.3], [2.19, 3.81, 32.33], [4.39, 5.07, 34.38], [2.18, 6.34, 36.07], [-0.17, 3.49, 48.58], [1.08, 4.94, 47.02], [-0.17, 3.49, 45.48], [-0.79, 5.3, 42.52], [1.07, 4.87, 40.97], [-0.78, 5.3, 39.38], [-2.68, 5.66, 48.58], [-1.43, 7.11, 47.02], [-2.68, 5.66, 45.48], [-3.33, 7.52, 42.5], [-1.48, 7.04, 40.95], [-3.34, 7.52, 39.4], [5.48, 2.4, 48.58], [-2.05, 3.85, 47.02], [5.48, 2.4, 45.48], [4.85, 4.2, 42.52], [-2.03, 3.87, 40.95], [4.85, 4.22, 39.38], [7.99, 0.23, 48.58], [0.46, 1.68, 47.02], [7.99, 0.23, 45.48], [7.35, 2.05, 42.52], [0.41, 1.74, 40.95], [7.33, 2.04, 39.38], [2.97, 4.57, 48.58], [4.22, 6.03, 47.02], [2.97, 4.58, 45.48], [2.34, 6.39, 42.49], [4.28, 5.99, 40.97], [2.34, 6.4, 39.48], [2.34, 1.31, 48.58], [3.59, 2.76, 47.02], [2.34, 1.32, 45.48], [1.74, 3.11, 42.52], [3.63, 2.78, 40.95], [1.74, 3.12, 39.38], [0.46, 6.75, 48.58], [6.1, 0.59, 47.02], [0.46, 6.75, 45.48], [4.18, 0.93, 42.5], [6.08, 0.64, 40.97], [4.19, 0.92, 39.41]], "largest_force_eV_per_A": 0.056}, "notes_on_the_results": {"warnings": ["Spin–orbit coupling may close or invert Bi₂Te₃'s gap, so its edges may be out by a few tenths of an eV.", "The Fermi level has reached r²SCAN's own valence band, whose carriers hold it back, so the barriers are less sure. The edges are read just behind the relaxed atoms.", "A negative barrier's size isn't reliable, since the edges were corrected after the charge had settled, and the k-mesh misses the band's extremum. It means that there is little or no barrier, and that the other is about the gap.", "The comparison with measurements had no search of the whole zone, and took every spin–orbit shift from r²SCAN, so it doesn't test how the edges of Bi₂Te₃ are found here."]}, "run_times": ["structure search with the learned potential PET-MAD and D3 (102 atoms): 89 s on 16 vCPUs (Intel Xeon).", "r²SCAN+rVV10 potentials and edges of a bulk crystal in our DFT code (5 atoms): 7 s on 16 vCPUs (AMD EPYC).", "HSE06 band edges of a bulk crystal in our DFT code (5 atoms): 10 s on 16 vCPUs (AMD EPYC).", "r²SCAN+rVV10 relaxation of a slab in our DFT code, 3 runs (42 to 102 atoms): 38 to 364 s each on 16 vCPUs (AMD EPYC, Intel Xeon).", "r²SCAN+rVV10 single point of a slab in our DFT code, 3 runs (42 to 102 atoms): 34 to 401 s each on 16 vCPUs (AMD EPYC, Intel Xeon).", "HSE06 band edges of Bi₂Te₃, at listed points and over the zone, in our DFT code (5 atoms): 14 s on 16 vCPUs (AMD EPYC).", "HSE06 band edges of Bi₂Te₃ over the zone, without and with spin–orbit coupling, each started from r²SCAN, in our DFT code (5 atoms): 174 s on 16 vCPUs (Intel Xeon)."]}